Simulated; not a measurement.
{"solid": "RuP4", "about": "A crystal that was tested as a rival to conductors in their atomic layer deposition. It may be unstable, or no solid at these temperatures. It was relaxed from 2 structures of databases, of which the lowest goes on, with no shaking. No other forms were searched, so this needn't be the lowest or the usual one.", "method": "Plane-wave PAW DFT, with no Hubbard U or spin–orbit coupling. rev-vdW-DF2 made the structures, and the other functionals are single points on those. Each energy had a search for lower electronic states, and is extrapolated to no smearing. optB88-vdW is close kin to rev-vdW-DF2, so their agreement shows little, and RPBE has no dispersion, which leaves layered and molecular crystals strained or unbound. Every functional's thermal terms come from rev-vdW-DF2's harmonic phonons (by phonopy), at a fixed volume, with no electronic, magnetic or configurational entropy. Melting, sublimation and other changes of phase are ignored.", "lab_check": "This sort of solid hasn't been checked against measurements here.", "formation_in_eV_an_atom": {"from": "solid Ru and black phosphorus", "static_energy": {"rev-vdW-DF2": -0.468, "r²SCAN+rVV10": -0.54, "optB88-vdW": -0.446, "RPBE": -0.457}, "agreement_on_that": "The methods agree on the sign, and range over 0.09 eV an atom, or 20% of their mean.", "enthalpy_at_298_K": {"rev-vdW-DF2": -0.464, "r²SCAN+rVV10": -0.536, "optB88-vdW": -0.442, "RPBE": -0.452}, "free_energy_at_200_°C": {"rev-vdW-DF2": -0.437, "r²SCAN+rVV10": -0.509, "optB88-vdW": -0.415, "RPBE": -0.426}, "free_energy_at_300_°C": {"rev-vdW-DF2": -0.431, "r²SCAN+rVV10": -0.503, "optB88-vdW": -0.409, "RPBE": -0.42}, "free_energy_at_400_°C": {"rev-vdW-DF2": -0.425, "r²SCAN+rVV10": -0.497, "optB88-vdW": -0.403, "RPBE": -0.414}}, "in_rev-vdW-DF2": {"space_group": "P-1 (2)", "volume_in_Å³_an_atom": 15.73, "shortest_distances_in_Å": {"P–P": 2.173, "P–Ru": 2.329}, "structure": {"cell": {"a_Å": 4.742, "b_Å": 7.185, "c_Å": 7.57, "alpha": 111.093, "beta": 90.374, "gamma": 100.501}, "fractional_positions": "P 0.5992 0.3683 0.8999; P 0.4008 0.6317 0.1001; P 0.1763 0.1621 0.7852; P 0.8237 0.8379 0.2148; P 0.2722 0.4267 0.4512; P 0.7278 0.5733 0.5488; P 0.6605 0.0863 0.4380; P 0.3395 0.9137 0.5620; P 0.2042 0.7038 0.8756; P 0.7958 0.2962 0.1244; P 0.3909 0.1678 0.2307; P 0.6091 0.8322 0.7693; Ru 0.0000 0.0000 0.0000; Ru 0.9415 0.3736 0.6714; Ru 0.0585 0.6264 0.3286"}, "other_forms": [{"space_group": "P2_1/c (14)", "higher_by_eV_an_atom": 0.014}], "phonons": {"atoms_in_the_supercell": 45, "highest_in_cm⁻¹_with_no_LO–TO_splitting": 511, "zero_point_energy_in_eV_an_atom": 0.059, "entropy_at_298_K_in_J/K_a_mole_of_formula_units": 95.4}}, "Kohn–Sham_gap_in_eV_on_the_k-mesh,_which_can_miss_the_band_edges_or_a_crossing": {"rev-vdW-DF2": 1.12, "r²SCAN+rVV10": 1.34, "optB88-vdW": 1.14, "RPBE": 1.13}, "run_times": ["rev-vdW-DF2 relaxation of a crystal, 2 runs (10 to 15 atoms): 18 to 24 s each on 16 vCPUs (AMD EPYC).", "rev-vdW-DF2 single point, with a search for lower electronic states, 2 runs (10 to 15 atoms): 23 to 33 s each on 16 vCPUs (AMD EPYC).", "r²SCAN+rVV10 single point, with a search for lower electronic states (15 atoms): 41 s on 16 vCPUs (AMD EPYC).", "optB88-vdW single point, with a search for lower electronic states (15 atoms): 35 s on 16 vCPUs (AMD EPYC).", "RPBE single point, with a search for lower electronic states (15 atoms): 25 s on 16 vCPUs (AMD EPYC).", "rev-vdW-DF2 forces for phonopy's finite displacements, in the DFT code (45 atoms): 249 s on 16 vCPUs (AMD EPYC)."]}